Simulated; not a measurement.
{"formula": "GdO2", "space_group": "C2/m", "property": "Bader charges", "method": {"name": "r²SCAN, with Bader's analysis of the density", "program": "our DFT code", "known_error": "In our tests on over 100 crystals, our DFT code's and VASP's mean charges of an element differed by 0.01 e in the median, and by about 0.3 e at most, in perchlorates, where our DFT code's match a calculation with all the electrons."}, "notes": ["Sites are numbered by element in the order of the structure's list, and are given only where an element's atoms differ by 0.05 e or more.", "A Bader charge is not an oxidation state: in a salt it's usually smaller, and in an alloy it also counts how the atoms share the space.", "Our own script averages the atoms' charges, and gives any maximum of the density on a bond between two like atoms of a non-metal or metalloid to those atoms.", "The remaining notes are on the crystal's structure and ground state.", "The gap in r²SCAN is typically 20 to 30% too narrow, by our tests.", "r²SCAN can choose the wrong magnetic order, or give one to a crystal that really has none."], "structure": {"cell": {"a": 6.587, "b": 3.901, "c": 6.342, "beta": 97.87}, "sites": [["Gd", "4i", 0.1968, 0, 0.2301], ["O", "4i", 0.1508, 0, 0.8576], ["O", "4i", 0.4182, 0, 0.5698]], "relaxed_in": "r²SCAN", "starting_structure": "a guess, made by putting other elements into another crystal's structure, and relaxing or resizing it with learned potentials"}, "values": {"mean_charges_e": {"Gd": 2.16, "O": -1.08}, "charges_of_unlike_sites_e": {"O1": -1.38, "O2": -0.78}, "mean_basin_volumes_Å3": {"Gd": 14.3, "O": 13.0}}, "ground_state": {"method": "r²SCAN", "program": "our DFT code", "energy_above_hull_meV_per_atom": 0, "magnetic_order": "antiferromagnetic"}, "run_times": {"this_property": ["Our DFT code, r²SCAN single point with Bader charges (6 atoms, 500 k-points, spin-polarised): 75 s on 4 vCPUs (Intel Xeon)."]}}